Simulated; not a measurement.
{"material": "P-4m2 HgCdTe₂(001) [zincblende (100)] on R-3m NaScO₂(10-14)", "family": "junctions of semiconductors and insulators", "design": {"substrate": "NaScO2", "film": "HgCdTe2", "fit": 1}, "method": "One abrupt interface between two stoichiometric slabs in vacuum, at 0 K, with the film strained to the substrate. Indices are on the axes of each space group's standard setting. Each crystal was relaxed beforehand in r²SCAN+rVV10 in VASP. The learned potential PET-MAD ranked its faces and endings, and with D3 chose the arrangement, and but for magnetic metals and some other magnets set the film's thinning and inner displacements and each slab's far face, which DFT holds as they are. r²SCAN+rVV10 in our DFT code (PAW, 480 eV, dipole correction) relaxed up to 6 Å on each side of the interface, and the same atoms of each slab alone, for up to three pairs of endings. The values are those of the pair with the highest work of separation less the cost of its two cuts, which is the potential's less what the bare slabs gain in DFT. Band edges are those of the unstrained bulk crystals in HSE06, plus any spin–orbit shift from r²SCAN in VASP, lined up by the atoms' potentials in each slab's middle, and followed to the interface along any field there.", "check_against_measurements": {"summary": "The valence offsets were compared with published measurements on 103 pairs, whatever face was measured, and the conduction offsets on 40, many of them derived from measured gaps. They were 0.91 and 0.93 eV off (root mean square). Half of the valence offsets were within 0.38 eV, but 19 missed by over 1 eV, and the worst by 3.9 eV. Sorted afterwards, those with a face that is said to be made neutral by a partly filled plane, or with a warning of a field, did no better than predicting no change, and those with a gap of over 6 eV were about 1.2 eV off. The work and the dipole are unchecked. About a fifth of the library was added after this comparison: most of its magnets, ordered alloys and semimetals, every crystal of over 24 atoms, and those with Pr, Nd or a noble gas.", "properties": {"valence offset": {"bar": "missed, with a mean error in a change of 0.92 eV, against a bar of 0.35 and 1.76 for predicting no change", "least_change_taken_as_resolved": "0.95 eV"}, "conduction offset": {"bar": "missed, with a mean error in a change of 0.70 eV, against a bar of 0.35 and 1.42 for predicting no change", "least_change_taken_as_resolved": "0.95 eV"}}}, "warnings": ["Spin–orbit coupling may close or invert HgCdTe₂'s gap, which these edges don't allow for, so they may be out by a few tenths of an eV.", "Under this face, HgCdTe₂'s ordered cell has planes with unlike shares of Hg and Cd, where a random alloy's are alike. So its bare levels and the values belong to this ordering and ending, and needn't be the alloy's.", "HgCdTe₂ is a small ordered cell, which stands for a crystal whose mixed atoms are usually disordered. Its gap and band edges may differ from a random one's by a few tenths of an eV.", "Nothing tests how far the two crystals would react in time, or whether this interface could be grown. Other faces, endings or oxygen contents can give very different values."], "caution": "Some of these results are doubtful; see the notes after them.", "substrate": {"formula": "NaScO2", "space_group": "R-3m", "lattice_lengths_A": [3.155, 3.155, 16.061], "face": "(10-14)", "cells_in_the_ending": 1, "outer_planes_before_relaxing": "NaScO₂, NaScO₂ at 2.4 Å", "on_the_relaxed_bare_face": "each element's outermost atom lies at a depth of 0.0 Å for Na, 0.0 Å for O and 0.2 Å for Sc", "hse06_gap_eV": 5.79, "r2scan_rvv10_gap_without_spin_orbit_coupling_eV": 4.54, "spin_orbit_coupling_included": false, "bare_ionisation_energy_eV": 5.99, "bare_electron_affinity_eV": 0.21}, "film": {"formula": "HgCdTe2", "space_group": "P-4m2", "lattice_lengths_A": [4.609, 4.609, 6.555], "face": "(001)", "cells_in_the_ending": 2, "outer_planes_before_relaxing": "Hg, Te₂ at 1.6 Å", "on_the_relaxed_bare_face": "each element's outermost atom lies at a depth of 0.0 Å for Hg, 0.1 Å for Te and 1.9 Å for Cd", "note": "The lattice lengths are the unstrained crystal's, and the bare levels the strained film's.", "hse06_gap_eV": 0.43, "r2scan_rvv10_gap_without_spin_orbit_coupling_eV": 0.29, "spin_orbit_coupling_included": true, "bare_ionisation_energy_eV": 5.03, "bare_electron_affinity_eV": 4.6}, "fit": "2 cells of HgCdTe₂(001) on 2 of NaScO₂(10-14), with [110] along [1-210], in 40.9 Å² and 96 atoms; the film is strained by −0.7% and −3.2% in the plane and +2.9% along its normal", "values": {"valence_offset_eV": 1.99, "conduction_offset_eV": -3.36, "work_of_separation_J_per_m2": 0.45, "shortest_distance_across_A": 2.48, "interface_dipole_eV": 1.03, "alignment": "straddling (type I), with the lower conduction edge in HgCdTe₂ and the higher valence edge in HgCdTe₂"}, "standard_errors": {}, "definitions": {"valence_offset_eV": "The film's valence edge less the substrate's.", "conduction_offset_eV": "The film's conduction edge less the substrate's.", "work_of_separation_J_per_m2": "The energy to part the interface into two relaxed slabs, with the film still strained.", "shortest_distance_across_A": "The shortest distance between an atom of the substrate and one of the film.", "interface_dipole_eV": "How far joining raises the film's levels against the substrate's, from where a common vacuum level puts them."}, "search": ["the learned potential PET-MAD, with D3's dispersion, relaxed 32 placings, and has a work of separation of 0.49 J/m² for this one", "NaScO₂ ends, before relaxing and in one cell of its face, in NaScO₂, NaScO₂ at 2.4 Å", "HgCdTe₂(001) is made neutral by a partly filled outer plane, and ends, before relaxing and in 2 cells of its face, in Hg, Te₂ at 1.6 Å", "HgCdTe₂'s indices are on its ordered cell's axes, and its (001) is the (100) face of its parent zincblende"], "other_endings": [], "bonding": "shortest distance across 2.48 Å (Hg–O, the film's atom first); contacts within 1.17 times their covalent radii and 0.7 Å of both atoms' shortest: Te–Na 2.4 per nm² at 3.17 Å, Te–Sc 2.4 per nm² at 3.30 Å", "structure": {"cell_A": [[6.31, 0.0, 0.0], [0.0, 6.476, 0.0], [0.0, 0.0, 56.0]], "symbols": "O Na Sc O O Na Sc O O Na Sc O O Na Sc O O Na Sc O O Na Sc O O Na Sc O O Na Sc O O Na Sc O O Na Sc O O Na Sc O O Na Sc O O Na Sc O O Na Sc O O Na Sc O O Na Sc O Hg Te Te Cd Cd Te Te Hg Hg Te Te Cd Cd Te Te Hg Hg Te Te Cd Cd Te Te Hg Hg Te Te Cd Cd Te Te Hg", "substrate_atoms": 64, "positions_from_the_learned_potential_A": [[3.15, 4.05, 6.58], [1.58, 2.21, 6.55], [1.58, 5.35, 6.78], [0.0, 0.35, 6.81], [1.58, 5.54, 8.8], [3.15, 3.71, 8.93], [3.15, 0.52, 8.9], [1.58, 1.92, 9.06], [3.16, 0.6, 11.04], [1.58, 5.27, 11.17], [1.58, 2.03, 11.17], [0.0, 3.46, 11.3], [1.58, 2.13, 13.3], [3.16, 0.33, 13.43], [3.16, 3.56, 13.43], [1.58, 4.99, 13.56], [3.16, 3.67, 15.56], [1.58, 1.86, 15.69], [1.58, 5.1, 15.69], [0.0, 0.06, 15.81], [1.58, 5.21, 17.82], [3.16, 3.4, 17.95], [3.16, 0.17, 17.94], [1.58, 1.58, 18.06], [3.16, 0.27, 20.05], [1.59, 4.95, 20.19], [1.59, 1.67, 20.2], [6.31, 3.13, 20.31], [1.57, 1.82, 22.27], [0.02, 6.46, 22.54], [3.13, 3.27, 22.41], [1.58, 4.59, 22.5], [6.31, 4.05, 6.58], [4.73, 2.21, 6.55], [4.73, 5.35, 6.78], [3.16, 0.35, 6.81], [4.73, 5.54, 8.8], [6.31, 3.71, 8.93], [6.31, 0.52, 8.9], [4.73, 1.92, 9.06], [6.31, 0.6, 11.04], [4.73, 5.27, 11.17], [4.73, 2.03, 11.17], [3.16, 3.46, 11.3], [4.73, 2.13, 13.3], [6.31, 0.33, 13.43], [6.31, 3.56, 13.43], [4.73, 4.99, 13.56], [6.31, 3.67, 15.56], [4.73, 1.86, 15.69], [4.73, 5.1, 15.69], [3.16, 0.06, 15.81], [4.73, 5.21, 17.82], [6.31, 3.39, 17.95], [6.31, 0.16, 17.95], [4.73, 1.58, 18.07], [0.0, 0.27, 20.06], [4.72, 4.95, 20.21], [4.72, 1.67, 20.22], [3.16, 3.12, 20.33], [4.74, 1.83, 22.29], [3.11, 0.0, 22.64], [0.02, 3.27, 22.33], [4.74, 4.61, 22.63], [1.63, 1.5, 49.45], [6.09, 3.37, 49.33], [3.48, 6.1, 49.34], [1.64, 4.74, 47.6], [4.79, 1.5, 47.58], [3.2, 3.11, 45.92], [0.07, 6.36, 45.92], [1.63, 1.5, 44.23], [4.79, 4.74, 44.23], [0.05, 3.12, 42.53], [3.21, 6.36, 42.53], [1.63, 4.74, 40.86], [4.79, 1.5, 40.86], [3.21, 3.12, 39.18], [0.05, 6.36, 39.18], [1.63, 1.5, 37.48], [4.79, 4.74, 37.48], [0.05, 3.12, 35.79], [3.21, 6.36, 35.79], [1.63, 4.74, 34.11], [4.79, 1.5, 34.11], [3.21, 3.12, 32.44], [0.05, 6.36, 32.44], [1.63, 1.5, 30.74], [4.79, 4.74, 30.74], [0.04, 3.13, 29.04], [3.21, 6.34, 29.04], [1.61, 4.75, 27.37], [4.78, 1.5, 27.38], [2.94, 2.86, 25.64], [0.3, 0.15, 25.66], [4.79, 4.73, 25.22]], "relaxed_positions_A": [[3.15, 4.05, 6.58], [1.58, 2.21, 6.55], [1.58, 5.35, 6.78], [0.0, 0.35, 6.81], [1.58, 5.54, 8.8], [3.15, 3.71, 8.93], [3.15, 0.52, 8.9], [1.58, 1.92, 9.06], [3.16, 0.6, 11.04], [1.58, 5.27, 11.17], [1.58, 2.03, 11.17], [0.0, 3.46, 11.3], [1.58, 2.13, 13.3], [3.16, 0.33, 13.43], [3.16, 3.56, 13.43], [1.58, 4.99, 13.56], [3.16, 3.67, 15.56], [1.58, 1.86, 15.69], [1.58, 5.1, 15.69], [0.0, 0.06, 15.81], [1.58, 5.21, 17.82], [3.16, 3.39, 17.95], [3.16, 0.16, 17.94], [1.58, 1.58, 18.08], [3.15, 0.26, 20.07], [1.59, 4.93, 20.19], [1.59, 1.65, 20.21], [6.3, 3.12, 20.33], [1.57, 1.81, 22.29], [0.02, 6.45, 22.55], [3.13, 3.25, 22.41], [1.58, 4.57, 22.52], [6.31, 4.05, 6.58], [4.73, 2.21, 6.55], [4.73, 5.35, 6.78], [3.16, 0.35, 6.81], [4.73, 5.54, 8.8], [6.31, 3.71, 8.93], [6.31, 0.52, 8.9], [4.73, 1.92, 9.06], [6.31, 0.6, 11.04], [4.73, 5.27, 11.17], [4.73, 2.03, 11.17], [3.16, 3.46, 11.3], [4.73, 2.13, 13.3], [6.31, 0.33, 13.43], [6.31, 3.56, 13.43], [4.73, 4.99, 13.56], [6.31, 3.67, 15.56], [4.73, 1.86, 15.69], [4.73, 5.1, 15.69], [3.16, 0.06, 15.81], [4.73, 5.21, 17.82], [6.31, 3.39, 17.95], [6.31, 0.16, 17.94], [4.73, 1.58, 18.08], [0.0, 0.26, 20.07], [4.72, 4.94, 20.21], [4.73, 1.65, 20.23], [3.16, 3.11, 20.35], [4.74, 1.81, 22.31], [3.11, -0.01, 22.62], [0.03, 3.25, 22.35], [4.74, 4.6, 22.66], [1.61, 1.5, 49.45], [6.08, 3.38, 49.33], [3.47, 6.11, 49.34], [1.62, 4.74, 47.61], [4.77, 1.5, 47.59], [3.18, 3.12, 45.92], [0.05, 6.36, 45.92], [1.62, 1.5, 44.23], [4.77, 4.74, 44.23], [0.04, 3.12, 42.54], [3.19, 6.36, 42.54], [1.62, 4.74, 40.86], [4.77, 1.5, 40.86], [3.19, 3.12, 39.18], [0.04, 6.36, 39.18], [1.62, 1.5, 37.49], [4.77, 4.74, 37.49], [0.04, 3.12, 35.79], [3.19, 6.36, 35.79], [1.62, 4.74, 34.12], [4.77, 1.5, 34.12], [3.19, 3.12, 32.44], [0.04, 6.36, 32.44], [1.62, 1.5, 30.75], [4.77, 4.74, 30.75], [0.03, 3.13, 29.07], [3.2, 6.34, 29.07], [1.61, 4.74, 27.39], [4.77, 1.5, 27.4], [2.94, 2.87, 25.69], [0.29, 0.14, 25.71], [4.78, 4.75, 25.14]], "largest_force_eV_per_A": 0.006}, "notes_on_the_results": {"known_limit": "Our DFT code often warns that a k-mesh, which is shifted off Γ, lacks the crystal's symmetry. For 107 bulk crystals with that warning, the HSE06 gaps were within 0.1 eV of VASP's. Its effect on the slabs is untested. ", "warnings": ["HgCdTe₂'s bare levels, and so the dipole, are those of its partly filled plane, and may be far from a real surface's. So may the line-up, where the crystals hardly bond.", "Alone, the slab of HgCdTe₂ has rearranged, moving an atom of Hg by 1.5 Å, much as in the joined cell. Its bare levels are that slab's, and the work is measured against it."]}, "run_times": ["structure search with the learned potential PET-MAD and D3 (96 atoms): 185 s on 16 vCPUs (AMD EPYC).", "r²SCAN+rVV10 potentials and edges of a bulk crystal in our DFT code, 2 runs (4 atoms): 4 s each on 16 vCPUs (AMD EPYC).", "HSE06 band edges of a bulk crystal in our DFT code, 2 runs (4 atoms): 6 to 8 s each on 16 vCPUs (AMD EPYC).", "r²SCAN+rVV10 relaxation of a slab in our DFT code, 3 runs (32 to 96 atoms): 69 to 635 s each on 16 vCPUs (AMD EPYC, Intel Xeon).", "r²SCAN+rVV10 single point of a slab in our DFT code, 3 runs (32 to 96 atoms): 26 to 137 s each on 16 vCPUs (AMD EPYC, Intel Xeon)."]}